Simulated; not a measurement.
{"series": "Vacancies, alone or with a guest, diffusing along the coincidence interface of Al-terminated θ-CuAl2(001) with hcp Co(0001)", "what_changes": "the moving element", "about": "These values are gathered from the members' own records, and the series may have further members that aren't given here. A pair of members is compared in the methods that have both. The methods disagree on it if two put it in opposite orders, each by more than any stated margin, and it's otherwise too close to tell if one is within that margin. Signs are counted likewise. A percentage is null where the mean size is within the margin. Agreement between methods doesn't show that they're right.", "quantities": [{"quantity": "migration barrier in the easiest direction, in eV", "methods_and_checks": ["Each migration barrier counts from the lowest state in its own cell, so an interface that binds the mover can have a higher one than the crystal and still carry more. A migration barrier leaves out the cost of forming the defect. Antisites weren't sought beside a guest, while one of the host's own defects stands for any small group that was found with that atom less or more. Guests weren't tried inside the liner or cap. This sort missed its lab check, of activation energies along wires' interfaces. Differences between liners or caps were off by 0.39 eV, or 128% of their measured size. Real liners and caps are often amorphous, and ours are crystals."], "members": [{"member": "the Al vacancy"}, {"member": "the Cu vacancy"}]}, {"quantity": "segregation energy of the lowest state, in eV (negative where it's bound)", "methods_and_checks": ["Each migration barrier counts from the lowest state in its own cell, so an interface that binds the mover can have a higher one than the crystal and still carry more. A migration barrier leaves out the cost of forming the defect. Antisites weren't sought beside a guest, while one of the host's own defects stands for any small group that was found with that atom less or more. Guests weren't tried inside the liner or cap. This sort missed its lab check, of activation energies along wires' interfaces. Differences between liners or caps were off by 0.39 eV, or 128% of their measured size. Real liners and caps are often amorphous, and ours are crystals. "], "members": [{"member": "the Al vacancy"}, {"member": "the Cu vacancy"}]}, {"quantity": "migration barrier in the easiest direction less the perfect crystal's, in eV", "methods_and_checks": ["Each migration barrier counts from the lowest state in its own cell, so an interface that binds the mover can have a higher one than the crystal and still carry more. A migration barrier leaves out the cost of forming the defect. Antisites weren't sought beside a guest, while one of the host's own defects stands for any small group that was found with that atom less or more. Guests weren't tried inside the liner or cap. This sort missed its lab check, of activation energies along wires' interfaces. Differences between liners or caps were off by 0.39 eV, or 128% of their measured size. Real liners and caps are often amorphous, and ours are crystals."], "members": [{"member": "the Al vacancy"}, {"member": "the Cu vacancy"}]}, {"quantity": "activation energy of that mover's dilute flux in the easiest direction less the perfect crystal's, in eV (with the segregation energy counted)", "methods_and_checks": ["Each migration barrier counts from the lowest state in its own cell, so an interface that binds the mover can have a higher one than the crystal and still carry more. A migration barrier leaves out the cost of forming the defect. Antisites weren't sought beside a guest, while one of the host's own defects stands for any small group that was found with that atom less or more. Guests weren't tried inside the liner or cap. This sort missed its lab check, of activation energies along wires' interfaces. Differences between liners or caps were off by 0.39 eV, or 128% of their measured size. Real liners and caps are often amorphous, and ours are crystals. "], "members": [{"member": "the Al vacancy"}, {"member": "the Cu vacancy"}]}]}